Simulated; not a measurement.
{"material": "amorphous Sb₁₆Se₈₄", "family": "chalcogenide glasses", "design": {"Ge": 0, "As": 0, "Sb": 16, "Si": 0, "Ga": 0, "chalcogens": {"Se": 100}}, "nominal_atomic_percent": {"Sb": 16, "Se": 84.0}, "method": "One small cell of this glass. Two learned potentials were used, both NEPs fitted to r²SCAN-D3. The second is the first, fitted further with 1,739 structures of Sb with S, Se or Te. The second quenched this cell from the melt, at the density of its own larger glasses. The first's quench, which is also among the runs, only gave the glass's own record its density. r²SCAN-D3 in the DFT code relaxed the atoms without spin, with the volume held, and HSE06 was run on the result. A gap lies between a cell's highest filled and lowest empty levels at Γ. The gap without tail states leaves about four orbitals per hundred atoms out of each band. The formation energy is from the elements' crystals, with no correction. The quench is many orders of magnitude faster than any real melt's, and the glass has no hydrogen or pores, so a deposited film may be denser or lighter. This composition may crystallise or unmix when it is really melted. The potentials' structures are approximate, which can leave the gaps a little too narrow, and the second's haven't been compared with measurements. No glass with Sb and without Ge was compared with measurements.", "check_against_measurements": "None of these values has been checked against measurements.", "atoms_in_the_cell": {"Sb": 14, "Se": 69}, "shows_crystalline_order": false, "formation_energy_ev_per_atom": -0.019, "r2scan_gap_ev": null, "r2scan_gap_without_tail_states_ev": 1.611, "hse06_gap_ev": null, "hse06_gap_without_tail_states_ev": 2.134, "relaxation": {"converged": true, "largest_force_left_ev_per_angstrom": 0.035}, "structure_from_the_learned_potential": {"cubic_cell_side_angstrom": 13.864, "positions_angstrom": {"Sb": [[3.757, 7.161, 9.805], [2.214, 12.948, 8.37], [6.274, 5.119, 4.493], [5.526, 10.537, 3.848], [0.076, 10.888, 12.621], [1.841, 3.741, 4.153], [3.01, 2.946, 0.617], [3.309, 7.041, 6.206], [5.291, 10.424, 11.225], [10.966, 8.401, 5.527], [13.059, 6.798, 2.983], [8.984, 8.687, 1.693], [5.764, 7.925, 0.158], [2.194, 9.065, 1.944]], "Se": [[3.119, 9.701, 9.994], [9.086, 0.871, 5.859], [10.396, 0.722, 9.246], [13.415, 8.847, 9.731], [1.7, 1.434, 7.248], [4.342, 8.047, 2.941], [9.07, 13.84, 11.026], [6.054, 2.821, 3.252], [13.539, 12.242, 8.303], [5.05, 0.178, 5.706], [2.671, 5.061, 2.087], [12.759, 2.906, 9.008], [11.129, 8.297, 9.656], [1.827, 13.191, 4.487], [6.984, 10.167, 0.749], [6.724, 1.817, 13.701], [10.609, 8.645, 13.457], [3.999, 4.486, 5.764], [8.319, 13.388, 2.334], [6.768, 12.522, 5.389], [0.526, 2.2, 0.172], [9.24, 10.254, 4.8], [5.348, 0.528, 9.463], [10.683, 2.894, 13.576], [3.912, 13.841, 3.644], [10.128, 10.266, 8.804], [11.098, 1.876, 5.139], [0.305, 6.596, 13.298], [1.951, 13.672, 10.884], [7.936, 9.428, 8.516], [12.524, 0.067, 4.908], [3.363, 11.146, 0.855], [8.301, 3.625, 10.336], [6.504, 8.111, 11.439], [6.018, 3.889, 10.878], [10.352, 12.137, 11.986], [10.487, 6.651, 3.6], [7.653, 4.061, 6.458], [13.774, 9.995, 7.71], [12.517, 13.046, 12.123], [7.699, 6.509, 1.103], [13.338, 2.448, 2.229], [13.067, 9.103, 4.207], [5.378, 7.343, 7.768], [12.248, 5.207, 8.847], [0.975, 4.982, 11.719], [10.574, 13.708, 1.675], [11.422, 3.773, 1.755], [1.264, 2.898, 9.008], [9.766, 13.156, 7.455], [7.7, 3.032, 1.583], [11.208, 4.73, 12.199], [7.174, 13.381, 0.307], [6.617, 11.284, 9.113], [0.25, 5.583, 5.06], [3.159, 4.39, 12.27], [7.324, 8.84, 4.738], [8.827, 5.84, 7.404], [12.333, 9.878, 0.605], [4.195, 0.166, 11.515], [11.029, 5.147, 6.839], [11.596, 12.43, 3.326], [1.968, 10.831, 4.774], [1.795, 6.484, 8.209], [3.918, 10.382, 5.98], [4.994, 2.82, 9.075], [1.29, 12.236, 0.665], [2.162, 8.044, 13.337], [9.152, 5.524, 11.423]]}}, "structure_relaxed_by_dft": {"cubic_cell_side_angstrom": 13.864, "positions_angstrom": {"Sb": [[4.213, 7.271, 9.488], [2.058, 13.044, 8.551], [5.753, 4.8, 4.309], [5.435, 10.666, 4.675], [0.065, 11.162, 12.648], [1.821, 3.392, 4.14], [3.058, 2.882, 0.556], [2.944, 6.952, 6.016], [5.588, 10.194, 11.73], [10.5, 7.924, 5.318], [13.265, 6.728, 3.163], [9.273, 9.093, 1.34], [5.954, 7.665, 0.434], [2.326, 9.16, 2.06]], "Se": [[4.151, 9.847, 9.555], [8.706, 0.212, 5.471], [10.952, 0.824, 8.45], [12.805, 8.954, 10.186], [1.177, 1.346, 7.234], [4.421, 8.242, 3.168], [9.755, 0.678, 10.47], [5.649, 2.47, 3.172], [13.537, 12.053, 8.315], [4.854, 0.317, 6.229], [2.59, 4.88, 2.198], [12.915, 3.277, 9.632], [10.897, 8.115, 9.101], [1.587, 13.083, 4.851], [6.85, 10.077, 0.887], [6.911, 2.383, 13.578], [10.564, 9.064, 12.853], [3.684, 4.24, 5.914], [7.806, 13.333, 1.983], [6.203, 12.295, 6.738], [0.698, 2.653, 13.4], [9.047, 9.961, 4.4], [5.409, 0.53, 10.298], [10.532, 2.926, 0.484], [3.765, 13.792, 4.211], [9.957, 10.092, 8.169], [10.28, 1.621, 4.315], [0.897, 6.92, 13.039], [1.564, 0.048, 10.938], [7.685, 10.126, 8.611], [12.149, 0.274, 4.105], [3.223, 11.463, 1.204], [8.625, 4.764, 9.89], [6.697, 7.878, 11.697], [6.324, 4.375, 10.45], [10.393, 12.542, 11.495], [10.709, 6.317, 3.224], [7.575, 3.6, 5.704], [0.29, 9.76, 8.442], [12.289, 13.221, 12.783], [8.179, 6.731, 1.388], [13.709, 1.805, 1.584], [12.913, 8.74, 4.761], [5.33, 7.146, 7.042], [12.019, 5.194, 8.599], [2.042, 5.458, 11.617], [10.161, 13.002, 1.118], [12.125, 3.497, 2.102], [1.209, 3.136, 8.721], [10.115, 13.041, 6.997], [7.577, 2.944, 1.815], [11.221, 4.239, 12.502], [6.857, 13.703, 13.835], [7.46, 11.539, 10.535], [0.134, 5.089, 5.121], [3.952, 4.603, 12.69], [7.175, 8.909, 5.526], [8.716, 5.469, 6.647], [12.532, 9.439, 0.25], [3.74, 0.326, 11.92], [10.994, 4.827, 6.48], [11.341, 12.213, 2.907], [1.603, 10.735, 4.819], [1.873, 6.833, 8.355], [3.346, 10.183, 6.301], [5.414, 2.638, 9.188], [1.031, 12.291, 0.967], [2.414, 8.721, 13.27], [9.449, 5.631, 11.895]]}}, "notes_on_the_results": {"why_null": "Values of r2scan_gap_ev and hse06_gap_ev that aren't known to be sound are left out."}, "run_times": ["the first learned potential's quench at 0.5 K/ps in LAMMPS, 4 melts to a run, 4 runs (400 atoms): 5,375 to 6,196 s each on 4 vCPUs (AMD EPYC).", "the second learned potential's quench at 0.5 K/ps in LAMMPS, 16 melts to a run: 7,482 s on 16 vCPUs (AMD EPYC).", "the second learned potential's quench of small cells in LAMMPS, 6 cells to a run: 124 s on 8 vCPUs (AMD EPYC).", "r²SCAN-D3 relaxation of the atoms in the DFT code, 6 cells to a run: 1,274 s on 16 vCPUs (Intel Xeon).", "HSE06 single point, 6 cells to a run: 183 s on 16 vCPUs (AMD EPYC).", "r²SCAN-D3 single point, 6 cells to a run: 44 s on 16 vCPUs (AMD EPYC)."]}